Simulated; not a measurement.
{"formula": "Y6RhBr10", "space_group": "P-1", "property": "orbital make-up of the electronic states", "method": {"name": "r²SCAN+rVV10, with Löwdin's projections of the states", "program": "our DFT code", "known_error": "In our tests on 61 crystals, our DFT code and VASP agreed within 0.05 eV on a centre and 1 point on a share nine times in ten, but another choice of orbitals often changes a share by 10 to 60% of itself, and typically moves a centre by 0.1 eV, or by 0.3 for an early metal's d and 0.7 for a metal's p."}, "notes": ["Our DFT code projects the states on free atoms' orbitals, made orthogonal by Löwdin's method, and our own script averages over energy, so counts and shares are approximate.", "A shell's centre is the mean energy of the middle 80% of its filled states, over all its element's atoms, and its marks are the means around their 10% and 90% points. Its count includes its share of the bonds, so a formally empty shell has one too.", "Energies are from the valence-band top, and states are counted down to −12 eV, or −17 for Y 4d and Br 4p. A shell may have gaps between its marks, so its centre is a mean and needn't be a level. Weight in a distant band can pull a mark far out, and the centre too.", "The shares of the highest filled and the lowest empty state are means over any states that are degenerate with them. Those within 0.3 eV can differ, since a flatter band nearby can outweigh that state.", "The rest of the states lies in shells that aren't named, such as most elements' outer s, or in no orbital, as between the atoms. Most metals' empty p shells aren't projected on, so their neighbours' counts and shares take in part of that weight.", "The d shell of Y is wide enough to take in part of the neighbours' states, so its weight in the filled states can be too high.", "These states are calculated without spin–orbit coupling, which would split Br 4p.", "The remaining notes are on the crystal's structure and ground state.", "r²SCAN+rVV10 can choose the wrong magnetic order, or give one to a crystal that really has none."], "caution": "The crystal's structure or ground state is in some doubt; see the notes after the results.", "values": {"filled_shells": {"Y 4d": {"electrons_per_atom": 1.8, "centre_eV": -3.27, "lower_mark_eV": -6.2, "upper_mark_eV": -0.3}, "Rh 4d": {"electrons_per_atom": 8.1, "centre_eV": -3.14, "lower_mark_eV": -3.4, "upper_mark_eV": -3.0}, "Br 4p": {"electrons_per_atom": 5.4, "centre_eV": -5.28, "lower_mark_eV": -6.4, "upper_mark_eV": -4.2}}, "shares_within_0.3_eV_of_the_valence_band_top_percent": {"Y 4d": 74, "Br 4p": 8, "the rest": 18}, "shares_within_0.3_eV_of_the_conduction_band_bottom_percent": {"Y 4d": 75, "Br 4p": 8, "the rest": 17}, "shares_of_the_highest_filled_state_percent": {"Y 4d": 73, "Br 4p": 8, "the rest": 19}, "shares_of_the_lowest_empty_state_percent": {"Y 4d": 74, "Br 4p": 7, "the rest": 18}, "other_spins_edge_below_the_valence_band_top_eV": 0.07, "other_spins_edge_above_the_conduction_band_bottom_eV": 0.6, "top_and_bottom_have_opposite_spins": false}, "structure": {"cell": {"a": 7.239, "b": 8.975, "c": 9.097, "alpha": 108.78, "beta": 97.24, "gamma": 106.03}, "sites": [["Y", "2i", 0.0268, 0.7017, 0.9082], ["Y", "2i", 0.125, 0.0444, 0.7456], ["Y", "2i", 0.3741, 0.1426, 0.1839], ["Rh", "1a", 0, 0, 0], ["Br", "2i", 0.0896, 0.373, 0.8211], ["Br", "2i", 0.2011, 0.7302, 0.64], ["Br", "2i", 0.2666, 0.0885, 0.4654], ["Br", "2i", 0.3657, 0.4681, 0.278], ["Br", "2i", 0.4485, 0.8163, 0.088]], "relaxed_in": "r²SCAN+rVV10", "starting_structure": "a guess, made by putting other elements into another crystal's structure, and relaxing or resizing it with learned potentials"}, "ground_state": {"method": "r²SCAN+rVV10", "program": "our DFT code", "energy_above_hull_meV_per_atom": 0, "magnetic_order": "ferromagnetic", "kind_of_order_is_decided_in_this_method": false}, "notes_on_the_results": {"notes": ["The remaining notes are on the crystal's structure and ground state.", "The magnetic order is undecided, since a rougher run with opposed spins, which are slight within the atomic spheres, ended near or below parallel spins and wasn't followed up.", "In r²SCAN+rVV10, a gap as narrow as this crystal's is often half the real one, or less."]}, "run_times": {"this_property": ["Our DFT code, r²SCAN+rVV10 single point with density of states (17 atoms, 80 k-points, 392-point k-mesh for the density of states, spin-polarised): 2.0 min on 16 vCPUs (AMD EPYC)."]}}